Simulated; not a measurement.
{"series": "Pairs of Li on a site of Zn with a defect on a site of In in crystalline InGaZnO4 with Ga and Zn ordered, at the charge +2", "what_changes": "the partner", "about": "These values are gathered from the members' own records, and the series may have further members that aren't given here. A pair of members is compared in the methods that have both. The methods disagree on it if two put it in opposite orders, each by more than any stated margin, and it's otherwise too close to tell if one is within that margin. Signs are counted likewise. A percentage is null where the mean size is within the margin. Agreement between methods doesn't show that they're right.", "quantities": [{"quantity": "the relaxation volume with the Fermi level tied to the conduction band's edge, in Å³", "methods_and_checks": ["Plane-wave PAW DFT, from supercells' stresses, with each method on its own lattice. Against measurements, and as a share of their mean size, HSE06 missed the volumes of 12 dopants in Si, Ge, GaAs and diamond by 20% on average, the pressure shifts of 16 levels in Si, Ge, GaAs and InP by 19%, and the traceless dipoles of 6 defects in Si and diamond by 26%, with every clear sign right. Most of those levels' shifts are largely the band's own. No other host was checked, and so no oxide or nitride."], "members": [{"member": "Hf on a site of In", "note": "In the search this pair lay above its separated parts at every Fermi level, so it isn't bound, and would last only while they can't move.", "HSE06": 11.1, "DD-r²SCAN": 11.2, "HSEsol": 10.2}, {"member": "Sn on a site of In", "note": "In the search this pair lay above its separated parts at every Fermi level, so it isn't bound, and would last only while they can't move.", "HSE06": 11.5, "DD-r²SCAN": 11.1, "HSEsol": 10.5}, {"member": "W on a site of In", "HSE06": 12.3, "DD-r²SCAN": 10.9, "r²SCAN": 10.1}], "agreement": {"margin": 0.7, "all methods": {"on_each_member's_sign": {"agree": 3, "disagree": 0}, "on_each_pair's_order": {"agree": 0, "disagree": 0, "too_close_to_tell": 3}}, "DD-r²SCAN against HSE06": {"on_each_member's_sign": {"agree": 3, "disagree": 0}, "on_each_pair's_order": {"agree": 0, "disagree": 0, "too_close_to_tell": 3}, "mean_difference": -0.567, "mean_absolute_difference_as_percent_of_the_mean_size": 5.4, "mean_absolute_difference_in_changes_between_members_as_percent_of_their_mean_size": 125.0}, "HSEsol against HSE06": {"on_each_member's_sign": {"agree": 2, "disagree": 0}, "on_each_pair's_order": {"agree": 0, "disagree": 0, "too_close_to_tell": 1}, "mean_difference": -0.95, "mean_absolute_difference_as_percent_of_the_mean_size": 8.4, "mean_absolute_difference_in_changes_between_members_as_percent_of_their_mean_size": null}}}]}